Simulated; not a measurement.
{"series": "Thermal ALD from Mo(CH2CHCH2)Cp(CO)2 and O3 and then H2", "what_changes": "the film or its face", "about": "These values are gathered from the members' own records, and the series may have further members that aren't given here. A pair of members is compared in the methods that have both. The methods disagree on it if two put it in opposite orders, each by more than any stated margin, and it's otherwise too close to tell if one is within that margin. Signs are counted likewise. A percentage is null where the mean size is within the margin. Agreement between methods doesn't show that they're right.", "quantities": [{"quantity": "the lowest temperature at which the film grows, limited or not, in K", "methods_and_checks": ["Our own mean-field simulations of thermal ALD on one face of the film, every 25 °C from 50 to 650 °C, with rate constants from plane-wave DFT: rev-vdW-DF2's structures and vibrations, and each functional's single points. Doses are 10 Pa of the precursor for 2 s and 100 Pa of each co-reactant for 10 s. optB88-vdW is close kin to rev-vdW-DF2, and RPBE has no dispersion, which can give a molecule a false barrier to landing. The model has only the film's own surface and buries free carbon only where a quantity says so, so it can miss the decomposition that ends a real window. It assumes that by-products never return, so that an uphill cycle can run, that a dose of Si or B limits itself, and that just one layer of a compound film can react in a cycle, and mixes freely. It also assumes that H and a co-reactant's own species don't crowd the precursor's, though in DFT's layers they do. Many windows rest on that, so a note gives rev-vdW-DF2's value with shared crowding where it differs. Each cycle has its own list of steps, whose choice can change a carbon-bearing precursor's growth hundreds of times, and decide whether there is any. A full layer can jam, since a step's products need their whole size in it, which can give a false lack of growth. Growth can be very sensitive to those sizes: making one residue 7% smaller cut one cycle's a hundredfold, and giving fragments that differ only in H their own sizes, in place of one, moved some onsets by over 200 K, in several functionals alike. Growth counts as the film's where it's near its composition, the precursor doesn't go on depositing with its residues, and no one foreign solid stays favoured, with over one atom a nm² of its foreign elements on the face, through all the doses (in unlimited growth, the precursor's) of the last cycle, or of most of the last ones where they swing. One usually is after some dose, so a real film may be impure. Growth doesn't count as self-limited where a longer dose of the precursor, or of a co-reactant with Al or Zn, was found to raise the deposit steeply, to several layers. All four functionals put every checked deposition from a halide, a carbonyl or RuO4 too far uphill, by about half of its enthalpy's mean size, so a lack of growth, or etching, may be false even where they agree. This model missed our pass mark against published processes (70% of each outcome right, and temperatures within 50 K, better than guessing their median and 75% in order). So did an earlier version, whose cases guided its changes. It ran at its own doses, on flat faces, and is fitted to no case, but wasn't built blind to any. Growth counted, self-limited or not, at any temperature that the paper tried, unless one foreign solid stayed favoured. The figures are rev-vdW-DF2's. Its new cases are too few for a pass. Of 6 processes that grew the metal, it grew it in 3, but all of those are just old cases with one more dose. In 6 that grew an oxide or a nitride, it grew no metal, but nothing else either. For 7 precursors, its temperatures of decomposition were a mean 219 K from the published ones (42% of the absolute temperature; +162 K with its sign), or 120 K (23%; +40 K) if their carbon can become graphite, against 85 K for guessing their median. Many of the published ones are only upper bounds, and one is disputed. On the old cases, which are no test of the changes, it grew the metal in 19 of the 24 that did (RPBE in 4, and rev-vdW-DF2 in 2 if every adsorbate crowds every other), and wrongly in 3 of the 11 that didn't. It was off by 78 K (16%; +58 K) in 18 lowest reported temperatures of growth, against 47 K for guessing, and by 267 K (50%; +255 K) in 8 of decomposition, or 126 K (24%; +37 K) with graphite, against 86 K. Temperatures outside 50 to 650 °C count as those ends, and without graphite 9 of the 15 precursors didn't decompose below 650 °C. Most of the processes that grew the metal burn the ligands of Ru, Rh or Ir, and none confirms the model's growth from a chloride, or of a silicide or an aluminide. The model also missed our pass mark on published processes for Co, Cu, Ni, Pt, W and four nitrides, with no silicide or aluminide among them. They were listed beforehand, but the model was then changed after runs on closely related cycles, and a few weren't calculated. In rev-vdW-DF2 it grew the metal in 13 of 15 that did (7 if every adsorbate crowds every other, and 4 in RPBE), though two of those were only a Cu precursor's own decomposition. The count stayed at 13 until more of nitrogen's steps were added, which made it 14, but that came after these results had been seen, so the gain is no test. It grew the metal in just 2 of 12 more that had been set aside as poorer tests. It grew a conducting nitride in 2 of 10 that did, and only from 450 °C. Of 28 that gave an oxide, another nitride or nothing, it wrongly grew the conductor in 11 (4 with that crowding), and nothing in 14. With O₂ or O₃ as the only co-reactant, all 12 processes of Co, Cu, Ni and W really gave oxides, but it gave the metal in 7. It was off by a mean 122 K (23% of the absolute temperature; +89 K with its sign) in 11 lowest reported temperatures of growth, most of all on the nitrides, against 79 K for guessing their median. In 11 temperatures of decomposition, many only bounds and none on Cu or Ni, it was off by 264 K (51%; +264 K), or 135 K (26%; +84 K) with graphite, against 66 K. Those figures count as 650 °C the 2 that didn't grow below that, and the 7 that didn't decompose (1 with graphite)."], "members": [{"member": "Mo(110)", "note": "With shared crowding, none. The cycles already deposit from 473 K in rev-vdW-DF2 (solid MoO2), 423 K in r²SCAN+rVV10 (solid MoO2), 498 K in optB88-vdW (solid MoO2) and 523 K in RPBE (solid Mo4O11), and only the favouring of that solid keeps this from counting. How much of it would form wasn't calculated. At 375 °C rev-vdW-DF2 favours solid C after Mo(CH2CHCH2)Cp(CO)2, by 0.68 eV an atom; and MoO2 after O3, by 1.67 eV an atom; and Mo2C after H2, by 0.07 eV an atom. The model keeps such atoms on top, for another dose to remove, so a real film may be less pure, or that solid. As the precursor lands, a ligand already lets go of much of its hold on the metal, so its binding includes that, and its first barriers aren't those of the whole molecule. Whether a search finds such a form is partly chance, and can make similar precursors' binding differ by over 2 eV. The precursor's carbon has no sink in the model's main runs, so any that stays shuts the face, and limits the growth by assumption. A lack of deposition by the precursor alone, or a window's upper end, is therefore no sign that it's stable. In the other limit, if its carbon can also become graphite with no barrier, which may be too easy, the precursor alone first goes on depositing at 525 °C in rev-vdW-DF2. Only bare C atoms and chains become graphite, so any other fragments can jam the face, and delay that by over 100 K. Near or below the simulated amounts of O*, DFT's layers rebuild the face or react, so their saturation is unsure, and a real face may go on reacting.", "rev-vdW-DF2": 598.0, "r²SCAN+rVV10": 673.0, "optB88-vdW": 623.0, "RPBE": 548.0}, {"member": "Mo(111)", "note": "With shared crowding, 898 K. The cycles already deposit from 598 K in r²SCAN+rVV10 (solid MoO2) and 548 K in optB88-vdW (solid MoO2), and only the favouring of that solid keeps this from counting. How much of it would form wasn't calculated. At 350 °C rev-vdW-DF2 favours solid C after Mo(CH2CHCH2)Cp(CO)2, by 0.54 eV an atom; and MoO2 after O3, by 1.56 eV an atom. The model keeps such atoms on top, for another dose to remove, so a real film may be less pure, or that solid. As the precursor lands, a ligand already lets go of much of its hold on the metal, so its binding includes that, and its first barriers aren't those of the whole molecule. Whether a search finds such a form is partly chance, and can make similar precursors' binding differ by over 2 eV. The precursor's carbon has no sink in the model's main runs, so any that stays shuts the face, and limits the growth by assumption. A lack of deposition by the precursor alone, or a window's upper end, is therefore no sign that it's stable. In the other limit, if its carbon can also become graphite with no barrier, which may be too easy, the precursor alone first goes on depositing at 150 °C in rev-vdW-DF2. Only bare C atoms and chains become graphite, so any other fragments can jam the face, and delay that by over 100 K. MoO3 leaves as fast as its vapour pressure in the model allows at 625 to 650 °C in rev-vdW-DF2; 300 to 375 °C in RPBE. That rate is an upper bound, and the pressure can be several powers of ten off, so any etching, onset or end of growth there is unsure. At 325 °C in RPBE the cycles don't settle, but swing, and their mean is given. Such swings need the model's uniform layer, and may not be real. Up to 400 °C the film is etched as MoO3 in only some functionals (350 to 400 °C in RPBE), so that may be their error. At 350 °C that gas's vapour pressure is about 1e-16 Pa in rev-vdW-DF2, 1e-20 Pa in r²SCAN+rVV10, 1e-17 Pa in optB88-vdW and 1e-5 Pa in RPBE. Near or below the simulated amounts of O*, DFT's layers rebuild the face or react, so their saturation is unsure, and a real face may go on reacting.", "rev-vdW-DF2": 573.0, "r²SCAN+rVV10": 623.0, "optB88-vdW": 623.0, "RPBE": 573.0}, {"member": "Mo(321)", "note": "With shared crowding, none. The cycles already deposit from 398 K in rev-vdW-DF2 (solid MoO2), 423 K in r²SCAN+rVV10 (solid MoO2) and 423 K in optB88-vdW (solid MoO2), and only the favouring of that solid keeps this from counting. How much of it would form wasn't calculated. At 350 °C rev-vdW-DF2 favours solid C after Mo(CH2CHCH2)Cp(CO)2, by 0.58 eV an atom; and MoO2 after O3, by 1.69 eV an atom; and MoO2 after H2, by 0.41 eV an atom. The model keeps such atoms on top, for another dose to remove, so a real film may be less pure, or that solid. In the model all sites are alike, and each fragment and top has the best place that was found, so on this face every site can act as the step's edge, and the terraces have no paths of their own. As the precursor lands, a ligand already lets go of much of its hold on the metal, so its binding includes that, and its first barriers aren't those of the whole molecule. Whether a search finds such a form is partly chance, and can make similar precursors' binding differ by over 2 eV. The precursor's carbon has no sink in the model's main runs, so any that stays shuts the face, and limits the growth by assumption. A lack of deposition by the precursor alone, or a window's upper end, is therefore no sign that it's stable. In the other limit, if its carbon can also become graphite with no barrier, which may be too easy, the precursor alone first goes on depositing at 150 °C in rev-vdW-DF2. Only bare C atoms and chains become graphite, so any other fragments can jam the face, and delay that by over 100 K. MoO3 leaves as fast as its vapour pressure in the model allows at 300 to 375 °C in RPBE. That rate is an upper bound, and the pressure can be several powers of ten off, so any etching, onset or end of growth there is unsure. At 125 to 150 °C in r²SCAN+rVV10 the cycles don't settle, but swing, and their mean is given. Such swings need the model's uniform layer, and may not be real. Up to 400 °C the film is etched as MoO3 in only some functionals (350 to 400 °C in RPBE), so that may be their error. At 350 °C that gas's vapour pressure is about 1e-16 Pa in rev-vdW-DF2, 1e-20 Pa in r²SCAN+rVV10, 1e-17 Pa in optB88-vdW and 1e-5 Pa in RPBE. Near or below the simulated amounts of C* and O*, DFT's layers rebuild the face or react, so their saturation is unsure, and a real face may go on reacting.", "rev-vdW-DF2": 573.0, "r²SCAN+rVV10": 623.0, "optB88-vdW": 573.0, "RPBE": 523.0}], "agreement": {"margin": 25.0, "all methods but RPBE": {"on_each_member's_sign": {"agree": 3, "disagree": 0}, "on_each_pair's_order": {"agree": 0, "disagree": 0, "too_close_to_tell": 3}}, "all methods": {"on_each_member's_sign": {"agree": 3, "disagree": 0}, "on_each_pair's_order": {"agree": 0, "disagree": 0, "too_close_to_tell": 3}}, "r²SCAN+rVV10 against rev-vdW-DF2": {"on_each_member's_sign": {"agree": 3, "disagree": 0}, "on_each_pair's_order": {"agree": 0, "disagree": 0, "too_close_to_tell": 3}, "mean_difference": 58.3, "mean_absolute_difference_as_percent_of_the_mean_size": 10.0, "mean_absolute_difference_in_changes_between_members_as_percent_of_their_mean_size": null}, "optB88-vdW against rev-vdW-DF2": {"on_each_member's_sign": {"agree": 3, "disagree": 0}, "on_each_pair's_order": {"agree": 0, "disagree": 0, "too_close_to_tell": 3}, "mean_difference": 25.0, "mean_absolute_difference_as_percent_of_the_mean_size": 4.3, "mean_absolute_difference_in_changes_between_members_as_percent_of_their_mean_size": null}, "RPBE against rev-vdW-DF2": {"on_each_member's_sign": {"agree": 3, "disagree": 0}, "on_each_pair's_order": {"agree": 0, "disagree": 0, "too_close_to_tell": 3}, "mean_difference": -33.3, "mean_absolute_difference_as_percent_of_the_mean_size": 5.7, "mean_absolute_difference_in_changes_between_members_as_percent_of_their_mean_size": null}}}, {"quantity": "the lowest temperature at which one dose of the precursor by itself leaves a C atom a nm² in broken ligands, in K", "methods_and_checks": ["Our own mean-field simulations of thermal ALD on one face of the film, every 25 °C from 50 to 650 °C, with rate constants from plane-wave DFT: rev-vdW-DF2's structures and vibrations, and each functional's single points. Doses are 10 Pa of the precursor for 2 s and 100 Pa of each co-reactant for 10 s. optB88-vdW is close kin to rev-vdW-DF2, and RPBE has no dispersion, which can give a molecule a false barrier to landing. The model has only the film's own surface and buries free carbon only where a quantity says so, so it can miss the decomposition that ends a real window. It assumes that by-products never return, so that an uphill cycle can run, that a dose of Si or B limits itself, and that just one layer of a compound film can react in a cycle, and mixes freely. It also assumes that H and a co-reactant's own species don't crowd the precursor's, though in DFT's layers they do. Many windows rest on that, so a note gives rev-vdW-DF2's value with shared crowding where it differs. Each cycle has its own list of steps, whose choice can change a carbon-bearing precursor's growth hundreds of times, and decide whether there is any. A full layer can jam, since a step's products need their whole size in it, which can give a false lack of growth. Growth can be very sensitive to those sizes: making one residue 7% smaller cut one cycle's a hundredfold, and giving fragments that differ only in H their own sizes, in place of one, moved some onsets by over 200 K, in several functionals alike. Growth counts as the film's where it's near its composition, the precursor doesn't go on depositing with its residues, and no one foreign solid stays favoured, with over one atom a nm² of its foreign elements on the face, through all the doses (in unlimited growth, the precursor's) of the last cycle, or of most of the last ones where they swing. One usually is after some dose, so a real film may be impure. Growth doesn't count as self-limited where a longer dose of the precursor, or of a co-reactant with Al or Zn, was found to raise the deposit steeply, to several layers. All four functionals put every checked deposition from a halide, a carbonyl or RuO4 too far uphill, by about half of its enthalpy's mean size, so a lack of growth, or etching, may be false even where they agree. This model missed our pass mark against published processes (70% of each outcome right, and temperatures within 50 K, better than guessing their median and 75% in order). So did an earlier version, whose cases guided its changes. It ran at its own doses, on flat faces, and is fitted to no case, but wasn't built blind to any. Growth counted, self-limited or not, at any temperature that the paper tried, unless one foreign solid stayed favoured. The figures are rev-vdW-DF2's. Its new cases are too few for a pass. Of 6 processes that grew the metal, it grew it in 3, but all of those are just old cases with one more dose. In 6 that grew an oxide or a nitride, it grew no metal, but nothing else either. For 7 precursors, its temperatures of decomposition were a mean 219 K from the published ones (42% of the absolute temperature; +162 K with its sign), or 120 K (23%; +40 K) if their carbon can become graphite, against 85 K for guessing their median. Many of the published ones are only upper bounds, and one is disputed. On the old cases, which are no test of the changes, it grew the metal in 19 of the 24 that did (RPBE in 4, and rev-vdW-DF2 in 2 if every adsorbate crowds every other), and wrongly in 3 of the 11 that didn't. It was off by 78 K (16%; +58 K) in 18 lowest reported temperatures of growth, against 47 K for guessing, and by 267 K (50%; +255 K) in 8 of decomposition, or 126 K (24%; +37 K) with graphite, against 86 K. Temperatures outside 50 to 650 °C count as those ends, and without graphite 9 of the 15 precursors didn't decompose below 650 °C. Most of the processes that grew the metal burn the ligands of Ru, Rh or Ir, and none confirms the model's growth from a chloride, or of a silicide or an aluminide. The model also missed our pass mark on published processes for Co, Cu, Ni, Pt, W and four nitrides, with no silicide or aluminide among them. They were listed beforehand, but the model was then changed after runs on closely related cycles, and a few weren't calculated. In rev-vdW-DF2 it grew the metal in 13 of 15 that did (7 if every adsorbate crowds every other, and 4 in RPBE), though two of those were only a Cu precursor's own decomposition. The count stayed at 13 until more of nitrogen's steps were added, which made it 14, but that came after these results had been seen, so the gain is no test. It grew the metal in just 2 of 12 more that had been set aside as poorer tests. It grew a conducting nitride in 2 of 10 that did, and only from 450 °C. Of 28 that gave an oxide, another nitride or nothing, it wrongly grew the conductor in 11 (4 with that crowding), and nothing in 14. With O₂ or O₃ as the only co-reactant, all 12 processes of Co, Cu, Ni and W really gave oxides, but it gave the metal in 7. It was off by a mean 122 K (23% of the absolute temperature; +89 K with its sign) in 11 lowest reported temperatures of growth, most of all on the nitrides, against 79 K for guessing their median. In 11 temperatures of decomposition, many only bounds and none on Cu or Ni, it was off by 264 K (51%; +264 K), or 135 K (26%; +84 K) with graphite, against 66 K. Those figures count as 650 °C the 2 that didn't grow below that, and the 7 that didn't decompose (1 with graphite)."], "members": [{"member": "Mo(110)", "note": "Perhaps lower in rev-vdW-DF2, r²SCAN+rVV10, optB88-vdW and RPBE. As the precursor lands, a ligand already lets go of much of its hold on the metal, so its binding includes that, and its first barriers aren't those of the whole molecule. Whether a search finds such a form is partly chance, and can make similar precursors' binding differ by over 2 eV. The precursor's carbon has no sink in the model's main runs, so any that stays shuts the face, and limits the growth by assumption. A lack of deposition by the precursor alone, or a window's upper end, is therefore no sign that it's stable. In the other limit, if its carbon can also become graphite with no barrier, which may be too easy, the precursor alone first goes on depositing at 525 °C in rev-vdW-DF2. Only bare C atoms and chains become graphite, so any other fragments can jam the face, and delay that by over 100 K. Near or below the simulated amounts of O*, DFT's layers rebuild the face or react, so their saturation is unsure, and a real face may go on reacting."}, {"member": "Mo(111)", "note": "Perhaps lower in rev-vdW-DF2, r²SCAN+rVV10, optB88-vdW and RPBE. As the precursor lands, a ligand already lets go of much of its hold on the metal, so its binding includes that, and its first barriers aren't those of the whole molecule. Whether a search finds such a form is partly chance, and can make similar precursors' binding differ by over 2 eV. The precursor's carbon has no sink in the model's main runs, so any that stays shuts the face, and limits the growth by assumption. A lack of deposition by the precursor alone, or a window's upper end, is therefore no sign that it's stable. In the other limit, if its carbon can also become graphite with no barrier, which may be too easy, the precursor alone first goes on depositing at 150 °C in rev-vdW-DF2. Only bare C atoms and chains become graphite, so any other fragments can jam the face, and delay that by over 100 K. Near or below the simulated amounts of O*, DFT's layers rebuild the face or react, so their saturation is unsure, and a real face may go on reacting."}, {"member": "Mo(321)", "note": "Perhaps lower in rev-vdW-DF2, r²SCAN+rVV10, optB88-vdW and RPBE. In the model all sites are alike, and each fragment and top has the best place that was found, so on this face every site can act as the step's edge, and the terraces have no paths of their own. As the precursor lands, a ligand already lets go of much of its hold on the metal, so its binding includes that, and its first barriers aren't those of the whole molecule. Whether a search finds such a form is partly chance, and can make similar precursors' binding differ by over 2 eV. The precursor's carbon has no sink in the model's main runs, so any that stays shuts the face, and limits the growth by assumption. A lack of deposition by the precursor alone, or a window's upper end, is therefore no sign that it's stable. In the other limit, if its carbon can also become graphite with no barrier, which may be too easy, the precursor alone first goes on depositing at 150 °C in rev-vdW-DF2. Only bare C atoms and chains become graphite, so any other fragments can jam the face, and delay that by over 100 K. Near or below the simulated amounts of C* and O*, DFT's layers rebuild the face or react, so their saturation is unsure, and a real face may go on reacting."}]}, {"quantity": "the lowest temperature at which the precursor by itself goes on depositing if its carbon can also become graphite with no barrier, in K", "methods_and_checks": ["Our own mean-field simulations of thermal ALD on one face of the film, every 25 °C from 50 to 650 °C, with rate constants from plane-wave DFT: rev-vdW-DF2's structures and vibrations, and each functional's single points. Doses are 10 Pa of the precursor for 2 s and 100 Pa of each co-reactant for 10 s. optB88-vdW is close kin to rev-vdW-DF2, and RPBE has no dispersion, which can give a molecule a false barrier to landing. The model has only the film's own surface and buries free carbon only where a quantity says so, so it can miss the decomposition that ends a real window. It assumes that by-products never return, so that an uphill cycle can run, that a dose of Si or B limits itself, and that just one layer of a compound film can react in a cycle, and mixes freely. It also assumes that H and a co-reactant's own species don't crowd the precursor's, though in DFT's layers they do. Many windows rest on that, so a note gives rev-vdW-DF2's value with shared crowding where it differs. Each cycle has its own list of steps, whose choice can change a carbon-bearing precursor's growth hundreds of times, and decide whether there is any. A full layer can jam, since a step's products need their whole size in it, which can give a false lack of growth. Growth can be very sensitive to those sizes: making one residue 7% smaller cut one cycle's a hundredfold, and giving fragments that differ only in H their own sizes, in place of one, moved some onsets by over 200 K, in several functionals alike. Growth counts as the film's where it's near its composition, the precursor doesn't go on depositing with its residues, and no one foreign solid stays favoured, with over one atom a nm² of its foreign elements on the face, through all the doses (in unlimited growth, the precursor's) of the last cycle, or of most of the last ones where they swing. One usually is after some dose, so a real film may be impure. Growth doesn't count as self-limited where a longer dose of the precursor, or of a co-reactant with Al or Zn, was found to raise the deposit steeply, to several layers. All four functionals put every checked deposition from a halide, a carbonyl or RuO4 too far uphill, by about half of its enthalpy's mean size, so a lack of growth, or etching, may be false even where they agree. This model missed our pass mark against published processes (70% of each outcome right, and temperatures within 50 K, better than guessing their median and 75% in order). So did an earlier version, whose cases guided its changes. It ran at its own doses, on flat faces, and is fitted to no case, but wasn't built blind to any. Growth counted, self-limited or not, at any temperature that the paper tried, unless one foreign solid stayed favoured. The figures are rev-vdW-DF2's. Its new cases are too few for a pass. Of 6 processes that grew the metal, it grew it in 3, but all of those are just old cases with one more dose. In 6 that grew an oxide or a nitride, it grew no metal, but nothing else either. For 7 precursors, its temperatures of decomposition were a mean 219 K from the published ones (42% of the absolute temperature; +162 K with its sign), or 120 K (23%; +40 K) if their carbon can become graphite, against 85 K for guessing their median. Many of the published ones are only upper bounds, and one is disputed. On the old cases, which are no test of the changes, it grew the metal in 19 of the 24 that did (RPBE in 4, and rev-vdW-DF2 in 2 if every adsorbate crowds every other), and wrongly in 3 of the 11 that didn't. It was off by 78 K (16%; +58 K) in 18 lowest reported temperatures of growth, against 47 K for guessing, and by 267 K (50%; +255 K) in 8 of decomposition, or 126 K (24%; +37 K) with graphite, against 86 K. Temperatures outside 50 to 650 °C count as those ends, and without graphite 9 of the 15 precursors didn't decompose below 650 °C. Most of the processes that grew the metal burn the ligands of Ru, Rh or Ir, and none confirms the model's growth from a chloride, or of a silicide or an aluminide. The model also missed our pass mark on published processes for Co, Cu, Ni, Pt, W and four nitrides, with no silicide or aluminide among them. They were listed beforehand, but the model was then changed after runs on closely related cycles, and a few weren't calculated. In rev-vdW-DF2 it grew the metal in 13 of 15 that did (7 if every adsorbate crowds every other, and 4 in RPBE), though two of those were only a Cu precursor's own decomposition. The count stayed at 13 until more of nitrogen's steps were added, which made it 14, but that came after these results had been seen, so the gain is no test. It grew the metal in just 2 of 12 more that had been set aside as poorer tests. It grew a conducting nitride in 2 of 10 that did, and only from 450 °C. Of 28 that gave an oxide, another nitride or nothing, it wrongly grew the conductor in 11 (4 with that crowding), and nothing in 14. With O₂ or O₃ as the only co-reactant, all 12 processes of Co, Cu, Ni and W really gave oxides, but it gave the metal in 7. It was off by a mean 122 K (23% of the absolute temperature; +89 K with its sign) in 11 lowest reported temperatures of growth, most of all on the nitrides, against 79 K for guessing their median. In 11 temperatures of decomposition, many only bounds and none on Cu or Ni, it was off by 264 K (51%; +264 K), or 135 K (26%; +84 K) with graphite, against 66 K. Those figures count as 650 °C the 2 that didn't grow below that, and the 7 that didn't decompose (1 with graphite)."], "members": [{"member": "Mo(110)", "note": "With shared crowding, 748 K. As the precursor lands, a ligand already lets go of much of its hold on the metal, so its binding includes that, and its first barriers aren't those of the whole molecule. Whether a search finds such a form is partly chance, and can make similar precursors' binding differ by over 2 eV. The precursor's carbon has no sink in the model's main runs, so any that stays shuts the face, and limits the growth by assumption. A lack of deposition by the precursor alone, or a window's upper end, is therefore no sign that it's stable. In the other limit, if its carbon can also become graphite with no barrier, which may be too easy, the precursor alone first goes on depositing at 525 °C in rev-vdW-DF2. Only bare C atoms and chains become graphite, so any other fragments can jam the face, and delay that by over 100 K. Near or below the simulated amounts of O*, DFT's layers rebuild the face or react, so their saturation is unsure, and a real face may go on reacting.", "rev-vdW-DF2": 798.0, "r²SCAN+rVV10": 873.0, "optB88-vdW": 823.0, "RPBE": 598.0}, {"member": "Mo(111)", "note": "No temperature can be given in RPBE. With shared crowding, 448 K. As the precursor lands, a ligand already lets go of much of its hold on the metal, so its binding includes that, and its first barriers aren't those of the whole molecule. Whether a search finds such a form is partly chance, and can make similar precursors' binding differ by over 2 eV. The precursor's carbon has no sink in the model's main runs, so any that stays shuts the face, and limits the growth by assumption. A lack of deposition by the precursor alone, or a window's upper end, is therefore no sign that it's stable. In the other limit, if its carbon can also become graphite with no barrier, which may be too easy, the precursor alone first goes on depositing at 150 °C in rev-vdW-DF2. Only bare C atoms and chains become graphite, so any other fragments can jam the face, and delay that by over 100 K. Near or below the simulated amounts of O*, DFT's layers rebuild the face or react, so their saturation is unsure, and a real face may go on reacting.", "rev-vdW-DF2": 423.0, "r²SCAN+rVV10": 423.0, "optB88-vdW": 423.0}, {"member": "Mo(321)", "note": "In the model all sites are alike, and each fragment and top has the best place that was found, so on this face every site can act as the step's edge, and the terraces have no paths of their own. As the precursor lands, a ligand already lets go of much of its hold on the metal, so its binding includes that, and its first barriers aren't those of the whole molecule. Whether a search finds such a form is partly chance, and can make similar precursors' binding differ by over 2 eV. The precursor's carbon has no sink in the model's main runs, so any that stays shuts the face, and limits the growth by assumption. A lack of deposition by the precursor alone, or a window's upper end, is therefore no sign that it's stable. In the other limit, if its carbon can also become graphite with no barrier, which may be too easy, the precursor alone first goes on depositing at 150 °C in rev-vdW-DF2. Only bare C atoms and chains become graphite, so any other fragments can jam the face, and delay that by over 100 K. Near or below the simulated amounts of C* and O*, DFT's layers rebuild the face or react, so their saturation is unsure, and a real face may go on reacting.", "rev-vdW-DF2": 423.0, "r²SCAN+rVV10": 448.0, "optB88-vdW": 423.0, "RPBE": 523.0}], "agreement": {"margin": 25.0, "all methods but RPBE": {"on_each_member's_sign": {"agree": 3, "disagree": 0}, "on_each_pair's_order": {"agree": 2, "disagree": 0, "too_close_to_tell": 1}}, "all methods": {"on_each_member's_sign": {"agree": 3, "disagree": 0}, "on_each_pair's_order": {"agree": 2, "disagree": 0, "too_close_to_tell": 1}}, "r²SCAN+rVV10 against rev-vdW-DF2": {"on_each_member's_sign": {"agree": 3, "disagree": 0}, "on_each_pair's_order": {"agree": 2, "disagree": 0, "too_close_to_tell": 1}, "mean_difference": 33.3, "mean_absolute_difference_as_percent_of_the_mean_size": 6.1, "mean_absolute_difference_in_changes_between_members_as_percent_of_their_mean_size": 20.0}, "optB88-vdW against rev-vdW-DF2": {"on_each_member's_sign": {"agree": 3, "disagree": 0}, "on_each_pair's_order": {"agree": 2, "disagree": 0, "too_close_to_tell": 1}, "mean_difference": 8.33, "mean_absolute_difference_as_percent_of_the_mean_size": 1.5, "mean_absolute_difference_in_changes_between_members_as_percent_of_their_mean_size": 6.7}, "RPBE against rev-vdW-DF2": {"on_each_member's_sign": {"agree": 2, "disagree": 0}, "on_each_pair's_order": {"agree": 1, "disagree": 0}, "mean_difference": -50.0, "mean_absolute_difference_as_percent_of_the_mean_size": 24.6, "mean_absolute_difference_in_changes_between_members_as_percent_of_their_mean_size": 80.0}}}, {"quantity": "the width of the film's window of self-limited growth up to 400 °C, in K (25 for each temperature in it)", "methods_and_checks": ["Our own mean-field simulations of thermal ALD on one face of the film, every 25 °C from 50 to 650 °C, with rate constants from plane-wave DFT: rev-vdW-DF2's structures and vibrations, and each functional's single points. Doses are 10 Pa of the precursor for 2 s and 100 Pa of each co-reactant for 10 s. optB88-vdW is close kin to rev-vdW-DF2, and RPBE has no dispersion, which can give a molecule a false barrier to landing. The model has only the film's own surface and buries free carbon only where a quantity says so, so it can miss the decomposition that ends a real window. It assumes that by-products never return, so that an uphill cycle can run, that a dose of Si or B limits itself, and that just one layer of a compound film can react in a cycle, and mixes freely. It also assumes that H and a co-reactant's own species don't crowd the precursor's, though in DFT's layers they do. Many windows rest on that, so a note gives rev-vdW-DF2's value with shared crowding where it differs. Each cycle has its own list of steps, whose choice can change a carbon-bearing precursor's growth hundreds of times, and decide whether there is any. A full layer can jam, since a step's products need their whole size in it, which can give a false lack of growth. Growth can be very sensitive to those sizes: making one residue 7% smaller cut one cycle's a hundredfold, and giving fragments that differ only in H their own sizes, in place of one, moved some onsets by over 200 K, in several functionals alike. Growth counts as the film's where it's near its composition, the precursor doesn't go on depositing with its residues, and no one foreign solid stays favoured, with over one atom a nm² of its foreign elements on the face, through all the doses (in unlimited growth, the precursor's) of the last cycle, or of most of the last ones where they swing. One usually is after some dose, so a real film may be impure. Growth doesn't count as self-limited where a longer dose of the precursor, or of a co-reactant with Al or Zn, was found to raise the deposit steeply, to several layers. All four functionals put every checked deposition from a halide, a carbonyl or RuO4 too far uphill, by about half of its enthalpy's mean size, so a lack of growth, or etching, may be false even where they agree. This model missed our pass mark against published processes (70% of each outcome right, and temperatures within 50 K, better than guessing their median and 75% in order). So did an earlier version, whose cases guided its changes. It ran at its own doses, on flat faces, and is fitted to no case, but wasn't built blind to any. Growth counted, self-limited or not, at any temperature that the paper tried, unless one foreign solid stayed favoured. The figures are rev-vdW-DF2's. Its new cases are too few for a pass. Of 6 processes that grew the metal, it grew it in 3, but all of those are just old cases with one more dose. In 6 that grew an oxide or a nitride, it grew no metal, but nothing else either. For 7 precursors, its temperatures of decomposition were a mean 219 K from the published ones (42% of the absolute temperature; +162 K with its sign), or 120 K (23%; +40 K) if their carbon can become graphite, against 85 K for guessing their median. Many of the published ones are only upper bounds, and one is disputed. On the old cases, which are no test of the changes, it grew the metal in 19 of the 24 that did (RPBE in 4, and rev-vdW-DF2 in 2 if every adsorbate crowds every other), and wrongly in 3 of the 11 that didn't. It was off by 78 K (16%; +58 K) in 18 lowest reported temperatures of growth, against 47 K for guessing, and by 267 K (50%; +255 K) in 8 of decomposition, or 126 K (24%; +37 K) with graphite, against 86 K. Temperatures outside 50 to 650 °C count as those ends, and without graphite 9 of the 15 precursors didn't decompose below 650 °C. Most of the processes that grew the metal burn the ligands of Ru, Rh or Ir, and none confirms the model's growth from a chloride, or of a silicide or an aluminide. The model also missed our pass mark on published processes for Co, Cu, Ni, Pt, W and four nitrides, with no silicide or aluminide among them. They were listed beforehand, but the model was then changed after runs on closely related cycles, and a few weren't calculated. In rev-vdW-DF2 it grew the metal in 13 of 15 that did (7 if every adsorbate crowds every other, and 4 in RPBE), though two of those were only a Cu precursor's own decomposition. The count stayed at 13 until more of nitrogen's steps were added, which made it 14, but that came after these results had been seen, so the gain is no test. It grew the metal in just 2 of 12 more that had been set aside as poorer tests. It grew a conducting nitride in 2 of 10 that did, and only from 450 °C. Of 28 that gave an oxide, another nitride or nothing, it wrongly grew the conductor in 11 (4 with that crowding), and nothing in 14. With O₂ or O₃ as the only co-reactant, all 12 processes of Co, Cu, Ni and W really gave oxides, but it gave the metal in 7. It was off by a mean 122 K (23% of the absolute temperature; +89 K with its sign) in 11 lowest reported temperatures of growth, most of all on the nitrides, against 79 K for guessing their median. In 11 temperatures of decomposition, many only bounds and none on Cu or Ni, it was off by 264 K (51%; +264 K), or 135 K (26%; +84 K) with graphite, against 66 K. Those figures count as 650 °C the 2 that didn't grow below that, and the 7 that didn't decompose (1 with graphite)."], "members": [{"member": "Mo(110)", "note": "With shared crowding, 0 K. At 375 °C rev-vdW-DF2 favours solid C after Mo(CH2CHCH2)Cp(CO)2, by 0.68 eV an atom; and MoO2 after O3, by 1.67 eV an atom; and Mo2C after H2, by 0.07 eV an atom. The model keeps such atoms on top, for another dose to remove, so a real film may be less pure, or that solid. As the precursor lands, a ligand already lets go of much of its hold on the metal, so its binding includes that, and its first barriers aren't those of the whole molecule. Whether a search finds such a form is partly chance, and can make similar precursors' binding differ by over 2 eV. The precursor's carbon has no sink in the model's main runs, so any that stays shuts the face, and limits the growth by assumption. A lack of deposition by the precursor alone, or a window's upper end, is therefore no sign that it's stable. In the other limit, if its carbon can also become graphite with no barrier, which may be too easy, the precursor alone first goes on depositing at 525 °C in rev-vdW-DF2. Only bare C atoms and chains become graphite, so any other fragments can jam the face, and delay that by over 100 K. Near or below the simulated amounts of O*, DFT's layers rebuild the face or react, so their saturation is unsure, and a real face may go on reacting.", "rev-vdW-DF2": 100.0, "r²SCAN+rVV10": 25.0, "optB88-vdW": 75.0, "RPBE": 150.0}, {"member": "Mo(111)", "note": "With shared crowding, 0 K. The precursor's own deposition leaves 0 K of rev-vdW-DF2's window if its carbon can also become graphite with no barrier. At 350 °C rev-vdW-DF2 favours solid C after Mo(CH2CHCH2)Cp(CO)2, by 0.54 eV an atom; and MoO2 after O3, by 1.56 eV an atom. The model keeps such atoms on top, for another dose to remove, so a real film may be less pure, or that solid. As the precursor lands, a ligand already lets go of much of its hold on the metal, so its binding includes that, and its first barriers aren't those of the whole molecule. Whether a search finds such a form is partly chance, and can make similar precursors' binding differ by over 2 eV. The precursor's carbon has no sink in the model's main runs, so any that stays shuts the face, and limits the growth by assumption. A lack of deposition by the precursor alone, or a window's upper end, is therefore no sign that it's stable. In the other limit, if its carbon can also become graphite with no barrier, which may be too easy, the precursor alone first goes on depositing at 150 °C in rev-vdW-DF2. Only bare C atoms and chains become graphite, so any other fragments can jam the face, and delay that by over 100 K. MoO3 leaves as fast as its vapour pressure in the model allows at 625 to 650 °C in rev-vdW-DF2; 300 to 375 °C in RPBE. That rate is an upper bound, and the pressure can be several powers of ten off, so any etching, onset or end of growth there is unsure. At 325 °C in RPBE the cycles don't settle, but swing, and their mean is given. Such swings need the model's uniform layer, and may not be real. Up to 400 °C the film is etched as MoO3 in only some functionals (350 to 400 °C in RPBE), so that may be their error. At 350 °C that gas's vapour pressure is about 1e-16 Pa in rev-vdW-DF2, 1e-20 Pa in r²SCAN+rVV10, 1e-17 Pa in optB88-vdW and 1e-5 Pa in RPBE. Near or below the simulated amounts of O*, DFT's layers rebuild the face or react, so their saturation is unsure, and a real face may go on reacting.", "rev-vdW-DF2": 125.0, "r²SCAN+rVV10": 75.0, "optB88-vdW": 75.0, "RPBE": 50.0}, {"member": "Mo(321)", "note": "With shared crowding, 0 K. The precursor's own deposition leaves 100 K of rev-vdW-DF2's window if its carbon can also become graphite with no barrier. At 350 °C rev-vdW-DF2 favours solid C after Mo(CH2CHCH2)Cp(CO)2, by 0.58 eV an atom; and MoO2 after O3, by 1.69 eV an atom; and MoO2 after H2, by 0.41 eV an atom. The model keeps such atoms on top, for another dose to remove, so a real film may be less pure, or that solid. In the model all sites are alike, and each fragment and top has the best place that was found, so on this face every site can act as the step's edge, and the terraces have no paths of their own. As the precursor lands, a ligand already lets go of much of its hold on the metal, so its binding includes that, and its first barriers aren't those of the whole molecule. Whether a search finds such a form is partly chance, and can make similar precursors' binding differ by over 2 eV. The precursor's carbon has no sink in the model's main runs, so any that stays shuts the face, and limits the growth by assumption. A lack of deposition by the precursor alone, or a window's upper end, is therefore no sign that it's stable. In the other limit, if its carbon can also become graphite with no barrier, which may be too easy, the precursor alone first goes on depositing at 150 °C in rev-vdW-DF2. Only bare C atoms and chains become graphite, so any other fragments can jam the face, and delay that by over 100 K. MoO3 leaves as fast as its vapour pressure in the model allows at 300 to 375 °C in RPBE. That rate is an upper bound, and the pressure can be several powers of ten off, so any etching, onset or end of growth there is unsure. At 125 to 150 °C in r²SCAN+rVV10 the cycles don't settle, but swing, and their mean is given. Such swings need the model's uniform layer, and may not be real. Up to 400 °C the film is etched as MoO3 in only some functionals (350 to 400 °C in RPBE), so that may be their error. At 350 °C that gas's vapour pressure is about 1e-16 Pa in rev-vdW-DF2, 1e-20 Pa in r²SCAN+rVV10, 1e-17 Pa in optB88-vdW and 1e-5 Pa in RPBE. Near or below the simulated amounts of C* and O*, DFT's layers rebuild the face or react, so their saturation is unsure, and a real face may go on reacting.", "rev-vdW-DF2": 125.0, "r²SCAN+rVV10": 75.0, "optB88-vdW": 125.0, "RPBE": 100.0}], "agreement": {"margin": 25.0, "all methods but RPBE": {"on_each_member's_sign": {"agree": 2, "disagree": 0, "too_close_to_tell": 1}, "on_each_pair's_order": {"agree": 0, "disagree": 0, "too_close_to_tell": 3}}, "all methods": {"on_each_member's_sign": {"agree": 2, "disagree": 0, "too_close_to_tell": 1}, "on_each_pair's_order": {"agree": 0, "disagree": 2, "too_close_to_tell": 1}}, "r²SCAN+rVV10 against rev-vdW-DF2": {"on_each_member's_sign": {"agree": 2, "disagree": 0, "too_close_to_tell": 1}, "on_each_pair's_order": {"agree": 0, "disagree": 0, "too_close_to_tell": 3}, "mean_difference": -58.3, "mean_absolute_difference_as_percent_of_the_mean_size": 50.0, "mean_absolute_difference_in_changes_between_members_as_percent_of_their_mean_size": null}, "optB88-vdW against rev-vdW-DF2": {"on_each_member's_sign": {"agree": 3, "disagree": 0}, "on_each_pair's_order": {"agree": 0, "disagree": 0, "too_close_to_tell": 3}, "mean_difference": -25.0, "mean_absolute_difference_as_percent_of_the_mean_size": 21.4, "mean_absolute_difference_in_changes_between_members_as_percent_of_their_mean_size": null}, "RPBE against rev-vdW-DF2": {"on_each_member's_sign": {"agree": 3, "disagree": 0}, "on_each_pair's_order": {"agree": 0, "disagree": 0, "too_close_to_tell": 3}, "mean_difference": -16.7, "mean_absolute_difference_as_percent_of_the_mean_size": 42.9, "mean_absolute_difference_in_changes_between_members_as_percent_of_their_mean_size": null}}}]}